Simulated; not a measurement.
{"material": "amorphous Al₅₄Si₄₆ oxide", "family": "silicate, aluminate and oxynitride glasses", "design": {"Al": 54, "Mg": 0, "Sr": 0, "La": 0, "Y": 0, "Sc": 0, "Ta": 0, "Ti": 0, "nitrogen": 0}, "nominal_atomic_percent": {"Al": 19.78, "Si": 16.85, "O": 63.37}, "method": "One small cell of this glass, which a learned potential quenched from the melt. r²SCAN in the DFT code relaxed the atoms without spin, in a cell whose volume the potential had set, and HSE06 was run on the result. A gap lies between a cell's highest filled and lowest empty levels at Γ, so tail and defect states count. The formation energy is from the elements' crystals and O₂ and N₂ molecules, with no correction. The quench is many orders of magnitude faster than any real melt's, and the glass has no hydrogen or pores, so a deposited film may be denser or lighter. This composition may crystallise or unmix when it is really melted.", "check_against_measurements": "None of these values has been checked against measurements.", "atoms_in_the_cell": {"Al": 16, "O": 52, "Si": 14}, "shows_crystalline_order": false, "formation_energy_ev_per_atom": -2.984, "r2scan_gap_ev": 4.533, "hse06_gap_ev": 5.62, "relaxation": {"converged": true, "steps": 5, "energy_change_ev": -0.107, "largest_force_left_ev_per_angstrom": 0.054}, "structure_from_the_learned_potential": {"cubic_cell_side_angstrom": 10.274, "positions_angstrom": {"Al": [[1.958, 5.613, 3.218], [3.503, 4.388, 1.387], [6.843, 5.205, 8.873], [5.88, 3.26, 6.275], [1.709, 9.653, 5.257], [3.36, 9.291, 0.125], [7.477, 6.927, 3.38], [4.605, 3.689, 8.927], [5.61, 6.969, 1.355], [3.422, 6.843, 6.221], [8.621, 0.388, 7.733], [9.206, 4.794, 3.531], [1.161, 5.943, 8.076], [5.625, 9.314, 3.019], [8.249, 5.618, 6.452], [1.353, 6.766, 0.526]], "O": [[9.983, 1.268, 7.205], [5.612, 0.667, 2.512], [4.312, 5.848, 0.742], [3.106, 3.683, 9.962], [5.952, 5.929, 2.94], [5.025, 5.471, 8.735], [8.184, 6.294, 8.362], [0.668, 4.906, 4.225], [7.834, 9.939, 6.198], [2.422, 6.529, 9.345], [0.596, 2.728, 0.524], [4.532, 3.122, 7.359], [6.345, 3.586, 9.576], [2.11, 9.79, 3.572], [1.802, 2.052, 8.499], [5.59, 3.945, 4.712], [7.47, 1.443, 8.409], [4.676, 8.011, 10.196], [7.024, 4.503, 7.108], [0.055, 9.24, 5.519], [6.304, 1.634, 5.825], [0.864, 4.49, 8.898], [2.092, 8.319, 1.138], [5.163, 9.838, 7.14], [8.216, 2.037, 0.569], [1.954, 7.262, 3.595], [4.363, 2.912, 1.728], [5.788, 9.388, 4.723], [2.969, 9.569, 8.739], [2.087, 5.66, 6.485], [6.664, 8.123, 2.205], [8.335, 8.295, 4.026], [9.302, 3.359, 2.609], [4.557, 6.319, 5.117], [4.187, 8.341, 2.58], [0.352, 7.427, 8.041], [7.038, 6.243, 0.286], [5.648, 1.321, 0.02], [2.895, 8.551, 6.102], [1.766, 5.328, 1.511], [9.903, 6.908, 0.277], [4.122, 7.45, 7.778], [3.534, 4.857, 3.231], [2.158, 0.68, 6.28], [1.3, 3.083, 6.064], [8.557, 7.517, 6.454], [8.12, 5.581, 4.662], [8.703, 6.051, 2.349], [8.884, 4.473, 0.236], [3.46, 0.459, 1.017], [9.937, 5.105, 6.647], [8.686, 9.131, 8.592]], "Si": [[6.975, 2.054, 9.783], [8.822, 8.792, 5.423], [9.061, 7.677, 8.083], [4.956, 5.211, 4.04], [0.931, 4.596, 5.842], [4.728, 1.392, 1.401], [1.542, 3.217, 9.554], [2.585, 8.507, 2.762], [4.09, 6.659, 9.405], [1.222, 1.731, 7.018], [9.35, 3.106, 1.023], [3.767, 9.099, 7.457], [8.628, 6.01, 0.703], [6.167, 0.074, 5.924]]}}, "structure_relaxed_by_dft": {"cubic_cell_side_angstrom": 10.274, "positions_angstrom": {"Al": [[1.955, 5.602, 3.224], [3.5, 4.376, 1.389], [6.846, 5.204, 8.88], [5.858, 3.248, 6.28], [1.704, 9.668, 5.231], [3.34, 9.305, 0.102], [7.478, 6.934, 3.352], [4.607, 3.664, 8.946], [5.531, 7.014, 1.406], [3.406, 6.856, 6.203], [8.621, 0.395, 7.73], [9.19, 4.785, 3.526], [1.141, 5.945, 8.085], [5.677, 9.329, 3.019], [8.238, 5.63, 6.452], [1.346, 6.779, 0.543]], "O": [[9.983, 1.279, 7.203], [5.621, 0.675, 2.515], [4.285, 5.86, 0.758], [3.098, 3.681, 9.967], [5.938, 5.941, 2.959], [5.02, 5.465, 8.751], [8.2, 6.294, 8.378], [0.657, 4.917, 4.242], [7.836, 9.941, 6.194], [2.409, 6.517, 9.36], [0.596, 2.707, 0.496], [4.526, 3.131, 7.37], [6.357, 3.585, 9.577], [2.187, 9.785, 3.568], [1.83, 2.047, 8.479], [5.59, 3.926, 4.706], [7.48, 1.458, 8.419], [4.661, 8.021, 10.185], [7.006, 4.523, 7.106], [0.049, 9.238, 5.492], [6.293, 1.627, 5.818], [0.859, 4.473, 8.878], [2.114, 8.309, 1.153], [5.154, 9.85, 7.141], [8.218, 2.043, 0.588], [2.0, 7.251, 3.6], [4.373, 2.912, 1.728], [5.782, 9.362, 4.73], [2.948, 9.569, 8.716], [2.07, 5.675, 6.491], [6.687, 8.127, 2.178], [8.311, 8.288, 4.035], [9.353, 3.357, 2.607], [4.552, 6.306, 5.128], [4.242, 8.308, 2.559], [0.349, 7.442, 8.045], [7.039, 6.221, 0.297], [5.636, 1.327, 0.008], [2.902, 8.57, 6.095], [1.744, 5.329, 1.521], [9.897, 6.913, 0.284], [4.101, 7.438, 7.773], [3.533, 4.849, 3.228], [2.155, 0.71, 6.232], [1.294, 3.102, 6.07], [8.554, 7.518, 6.46], [8.109, 5.562, 4.663], [8.712, 6.044, 2.349], [8.909, 4.474, 0.248], [3.464, 0.454, 1.018], [9.926, 5.119, 6.66], [8.685, 9.138, 8.592]], "Si": [[6.985, 2.051, 9.796], [8.814, 8.789, 5.419], [9.05, 7.685, 8.087], [4.957, 5.191, 4.046], [0.917, 4.607, 5.854], [4.735, 1.383, 1.399], [1.546, 3.204, 9.539], [2.639, 8.495, 2.768], [4.086, 6.656, 9.41], [1.224, 1.734, 7.008], [9.364, 3.101, 1.02], [3.771, 9.094, 7.453], [8.629, 6.001, 0.705], [6.161, 0.068, 5.919]]}}, "run_times": ["a learned potential's quench at 7 K/ps in LAMMPS, 4 melts to a run, 4 runs (396 to 404 atoms): 3,331 to 4,284 s each on 4 vCPUs (AMD EPYC, Intel Xeon).", "a learned potential's quench of 6 small cells in LAMMPS (82 atoms): 185 s on 4 vCPUs (Intel Xeon).", "r²SCAN relaxation, 6 runs (79 to 82 atoms): 11 to 71 s each on 16 vCPUs (AMD EPYC).", "r²SCAN single point, 6 runs (79 to 82 atoms): 5 to 10 s each on 16 vCPUs (AMD EPYC).", "HSE06 single point, 6 runs (79 to 82 atoms): 19 to 27 s each on 16 vCPUs (AMD EPYC)."]}